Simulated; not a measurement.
{"formula": "Cm2SBr4", "space_group": "C2/c", "property": "magnetic ordering temperature, exchange couplings and magnons", "method": {"name": "r²SCAN+rVV10 fit to collinear orders' energies, with a classical Monte Carlo", "program": "The DFT code and UppASD 6.0.2", "known_error": "Our tests had too few crystals with such spins to give its error."}, "notes": ["The couplings are from the energies of collinear orders, with the relaxed crystal held. 25 runs were made, in cells of up to 28 atoms. The k-meshes have 15 to 30 points.", "The Curie–Weiss temperature is much rougher than an ordering temperature, and can have the wrong sign where couplings compete.", "With the same couplings, quantum spins S would have mean-field and Curie–Weiss temperatures (S + 1)/S times as large as these classical ones.", "The remaining notes are on the crystal's structure and ground state.", "Nearly all the compounds of Cm from which the hull is built are copies of like elements' compounds, so a missing competing phase is likelier than usual.", "The gap of a halide in r²SCAN+rVV10 is typically 25 to 35% too narrow, by our tests.", "With spin–orbit coupling a gap in r²SCAN+rVV10 is usually too narrow, so it needn't be nearer the real one than the gap without.", "r²SCAN+rVV10 can choose the wrong magnetic order, or give one to a crystal that really has none."], "caution": "The crystal's structure or ground state is in some doubt; see the notes after the results.", "structure": {"cell": {"a": 15.872, "b": 6.689, "c": 7.231, "beta": 98.12}, "sites": [["Cm", "8f", 0.1018, 0.1982, 0.0722], ["S", "4e", 0, 0.9392, 0.25], ["Br", "8f", 0.0897, 0.3879, 0.4322], ["Br", "8f", 0.2184, 0.0857, 0.8118]], "relaxed_in": "r²SCAN+rVV10", "starting_structure": "a guess, made by putting other elements into another crystal's structure, with its cell estimated from like compounds, by learned potentials and a fit to DFT's volumes"}, "values": {"neel_temperature_K": null}, "ground_state": {"method": "r²SCAN+rVV10", "program": "dft", "energy_above_hull_meV_per_atom": 7, "magnetic_order": "antiferromagnetic"}, "notes_on_the_results": {"notes": ["Because of the f moments of Cm, none of the figures below is given as a value.", "They are fitted to E = −Σ J e·e over pairs of unit vectors, so a positive J favours parallel spins. There are 16 couplings, out to 8.3 Å, which take in those of longer bonds. Of the couplings, 3 are too small to tell from none, and taken as none. The fit misses the energies by 0.02 meV per spin, where those energies span 4.1 meV per spin. The spins are Cm 7.0 μB, by the orders' net moments. Spin–orbit coupling is left out, and the functional describes the f moments of Cm badly, so what follows may be far from the truth.", "The chief couplings in meV, each with the first atom's number of such neighbours and how their spins lie: Cm–Cm −2.88 (1 at 4.20 Å, opposed), −0.16 (1 at 4.40 Å, opposed), −0.06 (2 at 4.48 Å, parallel), +0.36 (1 at 5.01 Å, parallel), +0.38 (1 at 5.18 Å, opposed), −0.49 (1 at 5.28 Å, opposed), +0.10 (2 at 5.42 Å, parallel), +0.05 (2 at 6.04 Å, parallel), +0.05 (2 at 6.69 Å, parallel), −0.04 (1 at 7.26 Å, parallel), +0.04 (1 at 7.78 Å, parallel), −0.02 (2 at 8.01 Å, opposed), −0.02 (2 at 8.27 Å, opposed).", "All of one atom's couplings add up to: Cm +3.88 meV. In such a sum each counts as positive where it favours this order. In the model, parallel spins lie 3.2 meV per spin above this order, with the structure held.", "In the model this order is stable against every small turn, so no spiral, canting or other order lies lower.", "In a classical Monte Carlo (UppASD) it orders at 4.6 K, against 15 K in mean field. The Curie–Weiss temperature is −10 K for these classical spins.", "Magnons, by UppASD's linear spin-wave theory without anisotropy: their band is 1.0 meV wide, and long waves travel at 0.41 km/s in the fastest direction and 0.16 in the slowest.", "The remaining notes are on the crystal's structure and ground state.", "The ground state's band edges weren't searched for again with spin–orbit coupling, so its gap with that may be too wide."]}, "run_times": {"this_property": ["r²SCAN+rVV10 single point, 22 runs (spin-polarised): from 23 s (14 atoms, 30 k-points) to 2.6 min (28 atoms, 18 k-points) on 16 vCPUs (Intel Xeon), summing to 29 min.", "r²SCAN+rVV10 single point, 3 runs (14 atoms, 30 k-points, spin-polarised): 55 to 73 s each on 4 vCPUs (AMD EPYC), summing to 3.1 min.", "UppASD, classical Heisenberg Monte Carlo temperature scan with the model's ground state and spin waves (8 spins and 76 couplings per cell, supercells of some thousands of spins): 22 s on 16 vCPUs (AMD EPYC).", "Together these used 8.1 vCPU-hours."]}}